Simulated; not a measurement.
{"material": "Fd-3m MgCu₂(100) on Pmc2₁ InGaN₂(010) [wurtzite (10-10)]", "family": "metals on semiconductors and insulators", "design": {"substrate": "InGaN2", "film": "MgCu2", "fit": 1}, "method": "One abrupt interface between two stoichiometric slabs in vacuum, at 0 K, with the film strained to the substrate. Indices are on the axes of each space group's standard setting. Each crystal was relaxed beforehand in r²SCAN+rVV10 in VASP. The learned potential PET-MAD ranked its faces and endings, and with D3 chose the arrangement, and but for magnetic metals and some other magnets set the film's thinning and inner displacements and each slab's far face, which DFT holds as they are. r²SCAN+rVV10 in our DFT code (PAW, 480 eV, dipole correction) relaxed up to 6 Å on each side of the interface, and the same atoms of each slab alone, for up to three pairs of endings. The values are those of the pair with the highest work of separation less the cost of its two cuts, which is the potential's less what the bare slabs gain in DFT. Band edges are those of the unstrained bulk crystals in HSE06, plus any spin–orbit shift from r²SCAN in VASP, lined up by the atoms' potentials in each slab's middle, and followed to the interface along any field there.", "check_against_measurements": {"summary": "The barriers were compared with published measurements on 249 pairs, whatever face was measured and with a pair's two barriers related by its measured gap, and were 0.45 eV off for electrons and 0.53 for holes (root mean square), with the largest misses on wide gaps. Their differences between two substrates under one metal beat predicting none, though for electrons only narrowly without the gaps of over 5 eV, but those between two metals on one substrate didn't: they were 0.44 eV off against 0.38, though 70% of those measured at 0.2 eV or more had the right sign. The works were compared with those of 62 pairs, mostly from liquid drops on ceramics or glass and then raised by 28% (the median by which the solid metals' calculated surface energies exceed their liquids' measured surface tensions), and were 0.76 J/m² too high on average, most of all on nitrides, SiC and diamond, and their differences were worse than predicting none (1.04 against 0.54 J/m²). The dipole is unchecked. Where two metals' barriers were calculated to differ by 0.65 eV or more, the measured difference was typically a third of that, so a ranking of metals is the calculation's, and may not hold in real contacts. The 25 electron barriers that were calculated at 0.6 eV or less, with 1.5 eV or more for holes, were 0.5 eV too low on average. About a fifth of the library was added after this comparison: most of its magnets, ordered alloys and semimetals, every crystal of over 24 atoms, and those with Pr, Nd or a noble gas. Eleven electron barriers with those metals, seven of them Cr's, were then 0.77 eV off, or 0.43 without Cr on BN, which was 2.2 eV too low. Three more were stopped unfinished.", "properties": {"electron barrier": {"bar": "missed, with an error in a change of substrate of 0.63 eV, against a bar of 0.40 and 1.31 for predicting no change", "least_change_taken_as_resolved": "0.65 eV"}, "hole barrier": {"bar": "missed, with an error in a change of substrate of 0.80 eV, against a bar of 0.40 and 1.71 for predicting no change", "least_change_taken_as_resolved": "0.8 eV"}}, "failed": {"a barrier's change between two metals on one substrate": "an error of 0.44 eV, against a bar of 0.40 and 0.38 for predicting no change", "work of separation": "an error in a change of 1.04 J/m², against a bar of 0.45 and 0.54 for predicting no change"}}, "known_limit": "Against measurements of liquid metals on crystals with a gap, this method's works of separation did worse than predicting no change. They are those of ideal, clean faces, and can be many times the measured ones, above all on diamond, SiC and nitrides.", "warnings": ["Under this face, InGaN₂'s ordered cell has planes with unlike shares of In and Ga, where a random alloy's are alike. So its bare levels and the values belong to this ordering and ending, and needn't be the alloy's.", "InGaN₂ is a small ordered cell, which stands for a crystal whose mixed atoms are usually disordered. Its gap and band edges may differ from a random one's by a few tenths of an eV.", "Nothing tests how far the two crystals would react in time, or whether this interface could be grown. Other faces, endings or oxygen contents can give very different values."], "caution": "Some of these results are doubtful; see the notes after them.", "substrate": {"formula": "InGaN2", "space_group": "Pmc2_1", "lattice_lengths_A": [3.341, 5.848, 5.45], "face": "(010)", "cells_in_the_ending": 1, "outer_planes_before_relaxing": "InN, GaN at 1.0 Å, GaN at 2.8 Å", "on_the_relaxed_bare_face": "each element's outermost atom lies at a depth of 0.0 Å for N, 0.2 Å for In and 0.8 Å for Ga", "hse06_gap_eV": 1.59, "r2scan_rvv10_gap_without_spin_orbit_coupling_eV": 0.82, "spin_orbit_coupling_included": true, "bare_ionisation_energy_eV": 5.82, "bare_electron_affinity_eV": 4.23}, "film": {"formula": "MgCu2", "space_group": "Fd-3m", "lattice_lengths_A": [6.94, 6.94, 6.94], "face": "(100)", "cells_in_the_ending": 1, "outer_planes_before_relaxing": "Cu₂, Mg at 0.9 Å, Cu₂ at 1.7 Å, Mg at 2.6 Å", "on_the_relaxed_bare_face": "each element's outermost atom lies at a depth of 0.0 Å for Cu and 0.6 Å for Mg", "note": "The lattice lengths are the unstrained crystal's, and the bare levels the strained film's.", "bare_work_function_eV": 4.3}, "fit": "3 cells of MgCu₂(100) on 4 of InGaN₂(010), with [001] along [100], in 72.8 Å² and 191 atoms; the film is strained by +4.7% and −3.7% in the plane and +0.1% along its normal", "values": {"electron_barrier_eV": 0.29, "hole_barrier_eV": 1.31, "work_of_separation_J_per_m2": 2.16, "shortest_distance_across_A": 1.97, "interface_dipole_eV": -0.21}, "standard_errors": {"work_of_separation_J_per_m2": 0.06, "electron_barrier_eV": 0.27, "hole_barrier_eV": 0.27, "interface_dipole_eV": 0.23, "shortest_distance_across_A": 0.08}, "definitions": {"electron_barrier_eV": "The substrate's conduction edge less the Fermi level.", "hole_barrier_eV": "The Fermi level less the substrate's valence edge.", "work_of_separation_J_per_m2": "The energy to part the interface into two relaxed slabs, with the film still strained.", "shortest_distance_across_A": "The shortest distance between an atom of the substrate and one of the film.", "interface_dipole_eV": "How far joining raises the film's levels against the substrate's, from where a common vacuum level puts them.", "standard_errors": "Rough allowances for tied endings, a field in a slab, charge in r²SCAN's bands or a semimetal's gap on the k-mesh. They aren't statistical, and leave out the method's own error."}, "search": ["the learned potential PET-MAD, with D3's dispersion, relaxed 32 placings of 4 pairs of endings, and has a work of separation of 2.26 J/m² for this one", "InGaN₂ ends, before relaxing and in one cell of its face, in InN, GaN at 1.0 Å, GaN at 2.8 Å", "MgCu₂ ends, before relaxing and in one cell of its face, in Cu₂, Mg at 0.9 Å, Cu₂ at 1.7 Å, Mg at 2.6 Å", "InGaN₂'s indices are on its ordered cell's axes, and its (010) is the (10-10) face of its parent wurtzite"], "other_endings": ["in the same DFT with MgCu₂ ending in Mg, Cu₂ at 0.9 Å, Mg at 1.7 Å, Cu₂ at 2.6 Å, which ranks 0.12 J/m² behind: electron barrier −0.07 eV, hole barrier 1.67 eV, dipole −0.42 eV and work of separation 2.04 J/m², with a bare work function of 3.73 eV for MgCu₂ and Mg–N nearest across (its joined cell's furthest atom, of Mg, moved 1.43 Å; less sure, for charge in r²SCAN's own bands, a negative barrier and a rearranged joined cell)", "in the same DFT with InGaN₂ ending in GaN, InN at 1.0 Å and MgCu₂ ending in Mg, Cu₂ at 0.9 Å, Mg at 1.7 Å, Cu₂ at 2.6 Å, which ranks 0.36 J/m² behind: electron barrier −0.24 eV, hole barrier 1.84 eV, dipole −0.99 eV and work of separation 1.84 J/m², with a bare ionisation energy of 6.56 eV for InGaN₂, a bare work function of 3.73 eV for MgCu₂ and Mg–N nearest across (its joined cell's furthest atom, of Mg, moved 0.43 Å; less sure, for charge in r²SCAN's own bands and a negative barrier)", "another pair of endings ties with the first, in this ranking or in the potential's alone, so its values could have come first"], "bonding": "shortest distance across 1.97 Å (Cu–N, the film's atom first); contacts within 1.17 times their covalent radii and 0.7 Å of both atoms' shortest: Cu–N 5.5 per nm² at 1.97–2.12 Å, Mg–N 1.4 per nm² at 2.10 Å, Cu–In 9.6 per nm² at 2.52–3.00 Å, Mg–In 2.7 per nm² at 2.88–3.00 Å", "structure": {"cell_A": [[-6.682, 0.0, 0.0], [-3.341, -10.899, 0.0], [0.0, 0.0, 48.0]], "symbols": "In N Ga N N Ga N In In N Ga N N Ga N In In N Ga N N Ga N In In N Ga N N Ga N In In N Ga N N Ga N In In N Ga N N Ga N In In N Ga N N Ga N In In N Ga N N Ga N In In N Ga N N Ga N In In N Ga N N Ga N In In N Ga N N Ga N In In N Ga N N Ga N In In N Ga N N Ga N In In N Ga N N Ga N In In N Ga N N Ga N In In N Ga N N Ga N In Mg Cu Cu Mg Cu Cu Mg Cu Cu Mg Cu Cu Mg Cu Cu Mg Cu Cu Mg Cu Cu Mg Cu Cu Mg Cu Cu Mg Cu Cu Mg Cu Cu Mg Cu Cu Mg Cu Cu Mg Cu Cu Mg Cu Cu Mg Cu Cu Mg Cu Cu Mg Cu Cu Mg Cu Cu Mg Cu Cu Mg Cu Cu", "substrate_atoms": 128, "positions_from_the_learned_potential_A": [[-6.68, -0.2, 7.15], [-6.68, -2.23, 6.92], [-5.01, -2.74, 7.76], [-5.01, -4.67, 7.96], [-5.01, -1.95, 9.61], [-5.01, -0.02, 9.78], [-6.68, -4.88, 10.64], [-6.68, -2.71, 10.68], [-6.68, -0.0, 12.72], [-6.68, -2.17, 12.78], [-5.01, -2.73, 13.69], [-5.01, -4.68, 13.79], [-5.01, -1.95, 15.47], [-5.01, -0.01, 15.57], [-6.68, -4.9, 16.48], [-6.68, -2.73, 16.54], [-6.68, -0.0, 18.57], [-6.68, -2.17, 18.63], [-5.01, -2.73, 19.54], [-5.01, -4.68, 19.64], [-5.01, -1.95, 21.32], [-5.01, -0.01, 21.42], [-6.68, -4.9, 22.32], [-6.68, -2.73, 22.39], [-3.35, -10.89, 24.41], [-6.7, -2.16, 24.47], [-5.03, -2.73, 25.35], [-5.02, -4.66, 25.5], [-5.05, -1.93, 27.13], [-8.35, -10.87, 27.24], [-6.68, -4.92, 28.29], [-6.74, -2.61, 28.22], [-3.34, -0.2, 7.15], [-3.34, -2.23, 6.92], [-1.67, -2.74, 7.76], [-1.67, -4.67, 7.96], [-1.67, -1.95, 9.61], [-1.67, -0.02, 9.78], [-3.34, -4.88, 10.64], [-3.34, -2.71, 10.68], [-3.34, -0.0, 12.72], [-3.34, -2.17, 12.78], [-1.67, -2.73, 13.69], [-1.67, -4.68, 13.79], [-1.67, -1.95, 15.47], [-1.67, -0.01, 15.57], [-3.34, -4.9, 16.48], [-3.34, -2.73, 16.54], [-3.34, -0.0, 18.57], [-3.34, -2.17, 18.63], [-1.67, -2.73, 19.54], [-1.67, -4.68, 19.64], [-1.67, -1.95, 21.32], [-1.67, -0.01, 21.42], [-3.34, -4.9, 22.32], [-3.34, -2.73, 22.39], [-3.33, -0.0, 24.41], [-3.36, -2.17, 24.47], [-1.69, -2.72, 25.36], [-1.67, -4.66, 25.52], [-1.73, -1.91, 27.1], [-5.03, -10.87, 27.33], [-3.34, -4.91, 28.25], [-3.4, -2.73, 28.19], [-6.68, -5.65, 7.15], [-6.68, -7.68, 6.92], [-5.01, -8.19, 7.76], [-5.01, -10.12, 7.96], [-5.01, -7.4, 9.61], [-5.01, -5.47, 9.78], [-6.68, -10.33, 10.64], [-6.68, -8.16, 10.68], [-6.68, -5.45, 12.72], [-6.68, -7.62, 12.78], [-5.01, -8.18, 13.69], [-5.01, -10.13, 13.79], [-5.01, -7.4, 15.47], [-5.01, -5.46, 15.57], [-6.68, -10.35, 16.48], [-6.68, -8.18, 16.54], [-6.68, -5.45, 18.57], [-6.68, -7.62, 18.63], [-5.01, -8.18, 19.54], [-5.01, -10.13, 19.64], [-5.01, -7.4, 21.32], [-5.01, -5.46, 21.42], [-6.68, -10.35, 22.32], [-6.68, -8.18, 22.39], [-6.69, -5.44, 24.42], [-6.67, -7.61, 24.45], [-5.0, -8.18, 25.32], [-5.01, -10.11, 25.51], [-4.99, -7.36, 27.07], [-4.99, -5.42, 27.29], [-6.72, -10.35, 28.22], [-6.6, -8.15, 28.24], [-3.34, -5.65, 7.15], [-3.34, -7.68, 6.92], [-8.35, -8.19, 7.76], [-8.35, -10.12, 7.96], [-8.35, -7.4, 9.61], [-8.35, -5.47, 9.78], [-3.34, -10.33, 10.64], [-3.34, -8.16, 10.68], [-3.34, -5.45, 12.72], [-3.34, -7.62, 12.78], [-8.35, -8.18, 13.69], [-8.35, -10.13, 13.79], [-8.35, -7.4, 15.47], [-8.35, -5.46, 15.57], [-3.34, -10.35, 16.48], [-3.34, -8.18, 16.54], [-3.34, -5.45, 18.57], [-3.34, -7.62, 18.63], [-8.35, -8.18, 19.54], [-8.35, -10.13, 19.64], [-8.35, -7.4, 21.32], [-8.35, -5.46, 21.42], [-3.34, -10.35, 22.32], [-3.34, -8.18, 22.39], [-3.34, -5.44, 24.42], [-3.32, -7.61, 24.47], [-8.32, -8.17, 25.35], [-8.35, -10.11, 25.46], [-8.28, -7.37, 27.13], [-8.34, -5.43, 27.31], [-3.31, -10.33, 28.17], [-3.3, -8.12, 28.09], [-6.68, -5.12, 41.08], [-0.77, -0.55, 40.33], [-5.9, -2.42, 40.32], [-1.67, -3.3, 39.43], [-7.53, -6.01, 38.62], [-5.83, -4.22, 38.63], [-6.68, -1.49, 37.74], [-7.5, -4.21, 36.9], [-2.51, -2.39, 36.9], [-5.01, -3.3, 36.03], [-0.83, -2.39, 35.19], [-2.5, -4.21, 35.19], [-6.68, -5.12, 34.36], [-0.83, -0.62, 33.49], [-5.8, -2.4, 33.44], [-1.65, -3.41, 32.6], [-7.55, -6.0, 31.77], [-5.77, -4.29, 31.77], [-6.51, -1.45, 30.97], [-7.42, -4.16, 30.08], [-2.14, -2.27, 30.33], [-3.34, -8.75, 41.08], [-4.11, -4.18, 40.33], [-2.56, -6.05, 40.32], [-5.01, -6.94, 39.43], [-4.19, -9.65, 38.62], [-2.49, -7.86, 38.63], [-3.34, -5.12, 37.74], [-4.16, -7.84, 36.9], [-5.85, -6.03, 36.9], [-8.35, -6.93, 36.03], [-4.17, -6.02, 35.19], [-5.84, -7.84, 35.19], [-3.35, -8.72, 34.33], [-4.13, -4.18, 33.44], [-2.53, -6.05, 33.45], [-5.03, -6.83, 32.64], [-4.14, -9.7, 31.87], [-2.54, -7.87, 31.66], [-3.35, -5.21, 30.32], [-4.52, -7.86, 30.35], [-6.09, -6.13, 29.88], [-3.34, -1.49, 41.08], [-7.46, -7.81, 40.33], [-5.9, -9.68, 40.32], [-8.35, -10.57, 39.43], [-4.19, -2.38, 38.62], [-2.49, -0.59, 38.63], [-6.68, -8.75, 37.74], [-4.16, -0.57, 36.9], [-9.19, -9.66, 36.9], [-5.01, -10.57, 36.03], [-7.51, -9.66, 35.19], [-5.84, -0.58, 35.19], [-3.32, -1.52, 34.32], [-7.55, -7.83, 33.47], [-5.85, -9.63, 33.5], [-8.36, -10.57, 32.66], [-4.14, -2.37, 31.62], [-2.56, -0.51, 31.87], [-6.82, -8.79, 31.03], [-3.86, -0.44, 29.87], [-9.39, -9.86, 29.99]], "relaxed_positions_A": [[-6.68, -0.2, 7.15], [-6.68, -2.23, 6.92], [-5.01, -2.74, 7.76], [-5.01, -4.67, 7.96], [-5.01, -1.95, 9.61], [-5.01, -0.02, 9.78], [-6.68, -4.88, 10.64], [-6.68, -2.71, 10.68], [-6.68, -0.0, 12.72], [-6.68, -2.17, 12.78], [-5.01, -2.73, 13.69], [-5.01, -4.68, 13.79], [-5.01, -1.95, 15.47], [-5.01, -0.01, 15.57], [-6.68, -4.9, 16.48], [-6.68, -2.73, 16.54], [-6.68, -0.0, 18.57], [-6.68, -2.17, 18.63], [-5.01, -2.73, 19.54], [-5.01, -4.68, 19.64], [-5.01, -1.95, 21.32], [-5.01, -0.01, 21.42], [-6.68, -4.9, 22.32], [-6.68, -2.73, 22.39], [-3.35, -10.89, 24.42], [-6.7, -2.16, 24.47], [-5.03, -2.73, 25.36], [-5.02, -4.66, 25.5], [-5.06, -1.93, 27.13], [-8.35, -10.87, 27.25], [-6.68, -4.92, 28.28], [-6.74, -2.62, 28.23], [-3.34, -0.2, 7.15], [-3.34, -2.23, 6.92], [-1.67, -2.74, 7.76], [-1.67, -4.67, 7.96], [-1.67, -1.95, 9.61], [-1.67, -0.02, 9.78], [-3.34, -4.88, 10.64], [-3.34, -2.71, 10.68], [-3.34, -0.0, 12.72], [-3.34, -2.17, 12.78], [-1.67, -2.73, 13.69], [-1.67, -4.68, 13.79], [-1.67, -1.95, 15.47], [-1.67, -0.01, 15.57], [-3.34, -4.9, 16.48], [-3.34, -2.73, 16.54], [-3.34, -0.0, 18.57], [-3.34, -2.17, 18.63], [-1.67, -2.73, 19.54], [-1.67, -4.68, 19.64], [-1.67, -1.95, 21.32], [-1.67, -0.01, 21.42], [-3.34, -4.9, 22.32], [-3.34, -2.73, 22.39], [-3.33, -0.0, 24.42], [-3.36, -2.17, 24.47], [-1.69, -2.72, 25.36], [-1.67, -4.66, 25.51], [-1.72, -1.91, 27.11], [-5.02, -10.87, 27.34], [-3.34, -4.91, 28.23], [-3.4, -2.73, 28.19], [-6.68, -5.65, 7.15], [-6.68, -7.68, 6.92], [-5.01, -8.19, 7.76], [-5.01, -10.12, 7.96], [-5.01, -7.4, 9.61], [-5.01, -5.47, 9.78], [-6.68, -10.33, 10.64], [-6.68, -8.16, 10.68], [-6.68, -5.45, 12.72], [-6.68, -7.62, 12.78], [-5.01, -8.18, 13.69], [-5.01, -10.13, 13.79], [-5.01, -7.4, 15.47], [-5.01, -5.46, 15.57], [-6.68, -10.35, 16.48], [-6.68, -8.18, 16.54], [-6.68, -5.45, 18.57], [-6.68, -7.62, 18.63], [-5.01, -8.18, 19.54], [-5.01, -10.13, 19.64], [-5.01, -7.4, 21.32], [-5.01, -5.46, 21.42], [-6.68, -10.35, 22.32], [-6.68, -8.18, 22.39], [-6.68, -5.44, 24.43], [-6.67, -7.61, 24.45], [-5.0, -8.18, 25.33], [-5.01, -10.11, 25.51], [-4.99, -7.36, 27.06], [-5.0, -5.42, 27.3], [-6.72, -10.34, 28.22], [-6.6, -8.14, 28.25], [-3.34, -5.65, 7.15], [-3.34, -7.68, 6.92], [-8.35, -8.19, 7.76], [-8.35, -10.12, 7.96], [-8.35, -7.4, 9.61], [-8.35, -5.47, 9.78], [-3.34, -10.33, 10.64], [-3.34, -8.16, 10.68], [-3.34, -5.45, 12.72], [-3.34, -7.62, 12.78], [-8.35, -8.18, 13.69], [-8.35, -10.13, 13.79], [-8.35, -7.4, 15.47], [-8.35, -5.46, 15.57], [-3.34, -10.35, 16.48], [-3.34, -8.18, 16.54], [-3.34, -5.45, 18.57], [-3.34, -7.62, 18.63], [-8.35, -8.18, 19.54], [-8.35, -10.13, 19.64], [-8.35, -7.4, 21.32], [-8.35, -5.46, 21.42], [-3.34, -10.35, 22.32], [-3.34, -8.18, 22.39], [-3.34, -5.44, 24.43], [-3.31, -7.61, 24.46], [-8.32, -8.17, 25.36], [-8.34, -10.11, 25.46], [-8.28, -7.37, 27.13], [-8.34, -5.43, 27.31], [-3.3, -10.32, 28.17], [-3.3, -8.11, 28.12], [-6.68, -5.12, 41.11], [-0.78, -0.55, 40.35], [-5.91, -2.42, 40.35], [-1.67, -3.31, 39.46], [-7.53, -6.02, 38.65], [-5.83, -4.23, 38.65], [-6.68, -1.49, 37.77], [-7.51, -4.21, 36.92], [-2.51, -2.4, 36.92], [-5.01, -3.3, 36.06], [-0.83, -2.4, 35.22], [-2.5, -4.21, 35.22], [-6.68, -5.12, 34.38], [-0.83, -0.62, 33.51], [-5.8, -2.41, 33.46], [-1.66, -3.43, 32.61], [-7.56, -5.99, 31.79], [-5.76, -4.3, 31.78], [-6.52, -1.45, 30.98], [-7.42, -4.16, 30.11], [-2.15, -2.28, 30.34], [-3.34, -8.76, 41.11], [-4.12, -4.18, 40.35], [-2.57, -6.05, 40.35], [-5.01, -6.94, 39.46], [-4.19, -9.65, 38.65], [-2.49, -7.86, 38.65], [-3.34, -5.12, 37.77], [-4.17, -7.84, 36.92], [-5.85, -6.03, 36.92], [-8.35, -6.94, 36.06], [-4.18, -6.03, 35.22], [-5.85, -7.84, 35.22], [-3.35, -8.73, 34.35], [-4.14, -4.17, 33.47], [-2.53, -6.06, 33.47], [-5.03, -6.82, 32.64], [-4.15, -9.69, 31.89], [-2.55, -7.86, 31.67], [-3.35, -5.21, 30.3], [-4.52, -7.85, 30.35], [-6.1, -6.12, 29.9], [-3.34, -1.49, 41.11], [-7.46, -7.82, 40.35], [-5.91, -9.69, 40.35], [-8.35, -10.57, 39.46], [-4.19, -2.38, 38.65], [-2.49, -0.59, 38.65], [-6.68, -8.76, 37.77], [-4.17, -0.58, 36.92], [-9.2, -9.66, 36.92], [-5.01, -10.57, 36.06], [-7.52, -9.66, 35.22], [-5.85, -0.58, 35.22], [-3.33, -1.51, 34.34], [-7.56, -7.83, 33.48], [-5.85, -9.63, 33.52], [-8.36, -10.57, 32.67], [-4.13, -2.38, 31.64], [-2.56, -0.51, 31.89], [-6.81, -8.79, 31.05], [-3.84, -0.42, 29.88], [-9.42, -9.87, 30.0]], "largest_force_eV_per_A": 0.058}, "notes_on_the_results": {"warnings": ["The Fermi level has reached r²SCAN's own conduction band, whose carriers hold it back, so the barriers are less sure. The edges are read just behind the relaxed atoms."]}, "run_times": ["structure search with the learned potential PET-MAD and D3 (191 atoms): 469 s on 16 vCPUs (AMD EPYC).", "r²SCAN+rVV10 potentials and edges of a bulk crystal in our DFT code (8 atoms): 4 s on 16 vCPUs (AMD EPYC).", "HSE06 band edges of a bulk crystal in our DFT code (8 atoms): 22 s on 16 vCPUs (AMD EPYC).", "r²SCAN+rVV10 relaxation of a slab in our DFT code, 7 runs (63 to 191 atoms): 77 to 1,136 s each on 16 vCPUs (AMD EPYC, Intel Xeon).", "r²SCAN+rVV10 single point of a slab in our DFT code, 3 runs (191 atoms): 369 to 644 s each on 60 vCPUs (AMD EPYC, Intel Xeon).", "r²SCAN+rVV10 single point of a slab in our DFT code, 4 runs (63 to 128 atoms): 108 to 212 s each on 16 vCPUs (AMD EPYC, Intel Xeon)."]}